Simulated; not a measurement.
{"series": "Adsorption of the hydrogen halides on AlN(10-10), with one NH₂ on each top Al and one H on each top N", "what_changes": "the halogen", "about": "These values are gathered from the members' own records, and the series may have further members that aren't given here. A pair of members is compared in the methods that have both. The methods disagree on it if two put it in opposite orders, each by more than any stated margin, and it's otherwise too close to tell if one is within that margin. Signs are counted likewise. A percentage is null where the mean size is within the margin. Agreement between methods doesn't show that they're right.", "quantities": [{"quantity": "adsorption energy, in eV", "methods_and_checks": ["Plane-wave PAW DFT, with one adsorbate in a periodic slab's cell. A learned potential proposed the poses, r²SCAN+rVV10 relaxed the best, and the other functionals took its lowest structure, which they relaxed again on metals and left as it was elsewhere, so another form may be lower in them. Each value is for the lowest structure found in which the adsorbate stays whole, counted from the clean slab and the free adsorbate, and is negative for binding. A member that reacted in every start, or in effect in its lowest structure, is missing. Reactions weren't searched for and no barrier was calculated, so a member with no remark on a lower product may be only metastable too. Members can also differ in their cell, as each one's coverage shows, and unlike surfaces in their slab's thickness and in how fully they're ended."], "members": [{"member": "HCl", "note": "1.1 per nm²; no bond to the surface; the search also met a lower product of a reaction, at -1.53 eV in r²SCAN+rVV10; its class is unchecked against measurements", "r²SCAN+rVV10": -0.18, "rev-vdW-DF2": -0.16, "RPBE-D3": -0.17, "HSE06-D3": -0.19, "ωB97M-V": -0.18}, {"member": "HBr", "note": "1.1 per nm²; no bond to the surface; the search also met a lower product of a reaction, at -1.68 eV in r²SCAN+rVV10; its class is unchecked against measurements", "r²SCAN+rVV10": -0.24, "rev-vdW-DF2": -0.21, "RPBE-D3": -0.25, "HSE06-D3": -0.28, "ωB97M-V": -0.23}], "agreement": {"margin": 0.05, "all methods": {"on_each_member's_sign": {"agree": 2, "disagree": 0}, "on_each_pair's_order": {"agree": 0, "disagree": 0, "too_close_to_tell": 1}}, "rev-vdW-DF2 against r²SCAN+rVV10": {"on_each_member's_sign": {"agree": 2, "disagree": 0}, "on_each_pair's_order": {"agree": 0, "disagree": 0, "too_close_to_tell": 1}, "mean_difference": 0.025, "mean_absolute_difference_as_percent_of_the_mean_size": 11.9, "mean_absolute_difference_in_changes_between_members_as_percent_of_their_mean_size": 16.7}, "RPBE-D3 against r²SCAN+rVV10": {"on_each_member's_sign": {"agree": 2, "disagree": 0}, "on_each_pair's_order": {"agree": 1, "disagree": 0}, "mean_difference": 0.0, "mean_absolute_difference_as_percent_of_the_mean_size": 4.8, "mean_absolute_difference_in_changes_between_members_as_percent_of_their_mean_size": 33.3}, "HSE06-D3 against r²SCAN+rVV10": {"on_each_member's_sign": {"agree": 2, "disagree": 0}, "on_each_pair's_order": {"agree": 1, "disagree": 0}, "mean_difference": -0.025, "mean_absolute_difference_as_percent_of_the_mean_size": 11.9, "mean_absolute_difference_in_changes_between_members_as_percent_of_their_mean_size": 50.0}, "ωB97M-V against r²SCAN+rVV10": {"on_each_member's_sign": {"agree": 2, "disagree": 0}, "on_each_pair's_order": {"agree": 0, "disagree": 0, "too_close_to_tell": 1}, "mean_difference": 0.005, "mean_absolute_difference_as_percent_of_the_mean_size": 2.4, "mean_absolute_difference_in_changes_between_members_as_percent_of_their_mean_size": 16.7}}}]}